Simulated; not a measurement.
{"formula": "YTa6Cl18", "space_group": "R-3", "property": "effective masses", "method": {"name": "r²SCAN+rVV10 without spin–orbit coupling or phonons, as the bare bands' conductivity masses, averaged over each edge's carriers at 300 K", "program": "The DFT code and BoltzTraP2 26.3.1"}, "notes": ["A carrier's mass is the harmonic mean over directions.", "The distance to the next band is the least at one k-point, among the states within 0.1 eV of the edge.", "The moments are held in their order, which a real crystal may have lost at 300 K. Another order, even of nearly the same energy, can halve or double a heavy mass.", "Values are capped at 50 mₑ. A heavier mass is only rough, and the interpolation's noise can make it far too light.", "The remaining notes are on the crystal's structure and ground state.", "r²SCAN+rVV10 can choose the wrong magnetic order, or give one to a crystal that really has none."], "caution": "Some of these results are doubtful; see the notes after them.", "values": {"electron_mass_mₑ": "over 50", "electron_masses_by_direction_mₑ": {"in the ab plane": "over 50", "along c": "over 50"}, "electron_density_of_states_mass_mₑ": 12, "effective_density_of_conduction_states_at_300_K_per_cm3": 1e+21, "distance_to_the_next_conduction_band_of_its_spin_eV": 1.18, "hole_mass_mₑ": "over 50", "hole_masses_by_direction_mₑ": {"in the ab plane": "over 50", "along c": "over 50"}, "hole_density_of_states_mass_mₑ": 9.6, "effective_density_of_valence_states_at_300_K_per_cm3": 7.5e+20, "distance_to_the_next_valence_band_of_its_spin_eV": 1.16}, "structure": {"cell": {"a": 9.226, "c": 25.247}, "sites": [["Y", "3a", 0, 0, 0], ["Ta", "18f", 0.0402, 0.1984, 0.547], ["Cl", "18f", 0.032, 0.2488, 0.9398], ["Cl", "18f", 0.047, 0.233, 0.3896], ["Cl", "18f", 0.0552, 0.247, 0.1673]], "relaxed_in": "r²SCAN+rVV10", "starting_structure": "a guess, made by putting other elements into another crystal's structure, and relaxing or resizing it with learned potentials"}, "ground_state": {"method": "r²SCAN+rVV10", "program": "dft", "energy_above_hull_meV_per_atom": 0, "magnetic_order": "antiferromagnetic", "kind_of_order_is_decided_in_this_method": false}, "notes_on_the_results": {"notes": ["Electrons: 57 mₑ in the ab plane and 1300 along c, with a harmonic mean of 84. Their density-of-states mass, with all bands and valleys, is 11.8 mₑ. At the edge's own wavevector, the next band of its spin lies 1.23 eV higher. Among the states within 0.1 eV of the edge, that vertical distance falls to about 1.18 eV.", "Holes: 59 mₑ in the ab plane and 730 along c, with a harmonic mean of 85. Their density-of-states mass, with all bands and valleys, is 9.61 mₑ. At the edge's own wavevector, the next band of its spin lies 1.21 eV lower. Among the states within 0.1 eV of the edge, that vertical distance falls to about 1.16 eV.", "The gap of these bands, 0.28 eV, is well under HSE06's, 0.68, so their edges may be other states than the real ones, or have other shapes.", "The magnetic cell is twice as large as the crystal's primitive cell. That folds the bands, so the next band can be the same one, brought from another wavevector.", "The remaining notes are on the crystal's structure and ground state.", "The magnetic order is undecided, since the lowest states are too close to rank with confidence. Each spin is spread over several atoms or lies between them. The spin density's absolute value adds up to 1.15 μB per formula unit, and the moments within atomic spheres, without their signs, to 0.57. The state that counts as parallel spins has a net moment of 1.00 μB per formula unit.", "The gap depends on the order: in r²SCAN+rVV10 and on the same k-points, another state, with a net moment of 1.0 μB per formula unit, has a gap that is 0.06 eV narrower.", "The ground state's band edges weren't searched for again with spin–orbit coupling, so its gap with that may be too wide.", "In r²SCAN+rVV10, a gap as narrow as this crystal's is often half the real one, or less."], "on_the_method": {"known_error": "We have no test on magnets or on bands as narrow as its electrons' and holes', whose masses depend strongly on the functional, and whose real carriers often hop as small polarons."}}, "run_times": {"this_property": ["r²SCAN+rVV10 single point with band energies, 4 runs (50 atoms, 32 k-points, spin-polarised): from 43 s (bands at 9 k-points) to 8.7 min (bands at 320 k-points) on 16 vCPUs (Intel Xeon), summing to 17 min.", "r²SCAN+rVV10 single point with band energies (50 atoms, 32 k-points, bands at 1 k-point, spin-polarised): 1.7 min on 4 vCPUs (Intel Xeon).", "BoltzTraP2, band interpolation and Boltzmann transport (50 atoms, 4 bands, 12 irreducible k-points): 3 s on 4 vCPUs (AMD EPYC).", "Together these used 4.6 vCPU-hours."]}}